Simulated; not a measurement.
{"material": "Pm-3m MgAg(100) on R-3 MgTiO₃(01-12)", "family": "metals on semiconductors and insulators", "design": {"substrate": "MgTiO3", "film": "MgAg", "fit": 1}, "method": "One abrupt interface between two stoichiometric slabs in vacuum, at 0 K, with the film strained to the substrate. Indices are on the axes of each space group's standard setting. Each crystal was relaxed beforehand in r²SCAN+rVV10 in VASP. The learned potential PET-MAD ranked its faces and endings, and with D3 chose the arrangement, and but for magnetic metals and some other magnets set the film's thinning and inner displacements and each slab's far face, which DFT holds as they are. r²SCAN+rVV10 in our DFT code (PAW, 480 eV, dipole correction) relaxed up to 6 Å on each side of the interface, and the same atoms of each slab alone, for up to three pairs of endings. The values are those of the pair with the highest work of separation less the cost of its two cuts, which is the potential's less what the bare slabs gain in DFT. Band edges are those of the unstrained bulk crystals in HSE06, plus any spin–orbit shift from r²SCAN in VASP, lined up by the atoms' potentials in each slab's middle, and followed to the interface along any field there.", "check_against_measurements": {"summary": "The barriers were compared with published measurements on 249 pairs, whatever face was measured and with a pair's two barriers related by its measured gap, and were 0.45 eV off for electrons and 0.53 for holes (root mean square), with the largest misses on wide gaps. Their differences between two substrates under one metal beat predicting none, though for electrons only narrowly without the gaps of over 5 eV, but those between two metals on one substrate didn't: they were 0.44 eV off against 0.38, though 70% of those measured at 0.2 eV or more had the right sign. The works were compared with those of 62 pairs, mostly from liquid drops on ceramics or glass and then raised by 28% (the median by which the solid metals' calculated surface energies exceed their liquids' measured surface tensions), and were 0.76 J/m² too high on average, most of all on nitrides, SiC and diamond, and their differences were worse than predicting none (1.04 against 0.54 J/m²). The dipole is unchecked. Where two metals' barriers were calculated to differ by 0.65 eV or more, the measured difference was typically a third of that, so a ranking of metals is the calculation's, and may not hold in real contacts. The 25 electron barriers that were calculated at 0.6 eV or less, with 1.5 eV or more for holes, were 0.5 eV too low on average. About a fifth of the library was added after this comparison: most of its magnets, ordered alloys and semimetals, every crystal of over 24 atoms, and those with Pr, Nd or a noble gas. Eleven electron barriers with those metals, seven of them Cr's, were then 0.77 eV off, or 0.43 without Cr on BN, which was 2.2 eV too low. Three more were stopped unfinished.", "properties": {"electron barrier": {"bar": "missed, with an error in a change of substrate of 0.63 eV, against a bar of 0.40 and 1.31 for predicting no change", "least_change_taken_as_resolved": "0.65 eV"}, "hole barrier": {"bar": "missed, with an error in a change of substrate of 0.80 eV, against a bar of 0.40 and 1.71 for predicting no change", "least_change_taken_as_resolved": "0.8 eV"}}, "failed": {"a barrier's change between two metals on one substrate": "an error of 0.44 eV, against a bar of 0.40 and 0.38 for predicting no change", "work of separation": "an error in a change of 1.04 J/m², against a bar of 0.45 and 0.54 for predicting no change"}}, "warnings": ["Nothing tests how far the two crystals would react in time, or whether this interface could be grown. Other faces, endings or oxygen contents can give very different values."], "caution": "Some of these results are doubtful; see the notes after them.", "substrate": {"formula": "MgTiO3", "space_group": "R-3", "lattice_lengths_A": [5.045, 5.045, 13.805], "face": "(01-12)", "cells_in_the_ending": 1, "outer_planes_before_relaxing": "O₂, MgTi at 0.4 Å, O₂ at 1.2 Å, MgTiO at 2.1 Å", "on_the_relaxed_bare_face": "each element's outermost atom lies at a depth of 0.0 Å for O, 0.4 Å for Mg and 0.5 Å for Ti", "hse06_gap_eV": 5.27, "r2scan_rvv10_gap_without_spin_orbit_coupling_eV": 4.02, "spin_orbit_coupling_included": false, "bare_ionisation_energy_eV": 7.64, "bare_electron_affinity_eV": 2.37}, "film": {"formula": "MgAg", "space_group": "Pm-3m", "lattice_lengths_A": [3.286, 3.286, 3.286], "face": "(100)", "cells_in_the_ending": 1, "outer_planes_before_relaxing": "Mg, Ag at 1.6 Å", "on_the_relaxed_bare_face": "each element's outermost atom lies at a depth of 0.0 Å for Mg and 1.5 Å for Ag", "note": "The lattice lengths are the unstrained crystal's, and the bare levels the strained film's.", "bare_work_function_eV": 3.48}, "fit": "5 cells of MgAg(100) on 2 of MgTiO₃(01-12), with [02-1] along [20-2-1], in 54.9 Å² and 140 atoms; the film is strained by +4.8% and −2.9% in the plane and −0.9% along its normal", "values": {"electron_barrier_eV": 0.62, "hole_barrier_eV": 4.65, "work_of_separation_J_per_m2": 1.14, "shortest_distance_across_A": 1.97, "interface_dipole_eV": 0.5}, "standard_errors": {}, "definitions": {"electron_barrier_eV": "The substrate's conduction edge less the Fermi level.", "hole_barrier_eV": "The Fermi level less the substrate's valence edge.", "work_of_separation_J_per_m2": "The energy to part the interface into two relaxed slabs, with the film still strained.", "shortest_distance_across_A": "The shortest distance between an atom of the substrate and one of the film.", "interface_dipole_eV": "How far joining raises the film's levels against the substrate's, from where a common vacuum level puts them."}, "search": ["the learned potential PET-MAD, with D3's dispersion, relaxed 32 placings of 2 pairs of endings, and has a work of separation of 1.42 J/m² for this one", "MgTiO₃ ends, before relaxing and in one cell of its face, in O₂, MgTi at 0.4 Å, O₂ at 1.2 Å, MgTiO at 2.1 Å", "MgAg ends, before relaxing and in one cell of its face, in Mg, Ag at 1.6 Å"], "other_endings": ["in the same DFT with MgAg ending in Ag, Mg at 1.6 Å, which ranks 0.39 J/m² behind: electron barrier 1.31 eV, hole barrier 3.96 eV, dipole +0.56 eV and work of separation 0.76 J/m², with a bare work function of 4.24 eV for MgAg and Ag–O nearest across (its joined cell's furthest atom, of Ag, moved 0.32 Å)"], "bonding": "shortest distance across 1.97 Å (Mg–O, the film's atom first); contacts within 1.17 times their covalent radii and 0.7 Å of both atoms' shortest: Mg–O 9.1 per nm² at 1.97–2.15 Å, Mg–Ti 1.8 per nm² at 2.91 Å", "structure": {"cell_A": [[5.045, 5.446, 0.0], [-5.045, 5.446, 0.0], [0.0, 0.0, 44.8]], "symbols": "O O Ti Mg O O Mg Ti O O O O Ti Mg O O Mg Ti O O O O Ti Mg O O Mg Ti O O O O Ti Mg O O Mg Ti O O O O Ti Mg O O Mg Ti O O O O Ti Mg O O Mg Ti O O O O Ti Mg O O Mg Ti O O O O Ti Mg O O Mg Ti O O O O Ti Mg O O Mg Ti O O O O Ti Mg O O Mg Ti O O Ag Mg Ag Mg Ag Mg Ag Mg Ag Mg Ag Mg Ag Mg Ag Mg Ag Mg Ag Mg Ag Mg Ag Mg Ag Mg Ag Mg Ag Mg Ag Mg Ag Mg Ag Mg Ag Mg Ag Mg", "substrate_atoms": 100, "positions_from_the_learned_potential_A": [[-0.71, 9.34, 7.28], [-1.61, 6.54, 7.41], [4.86, 5.52, 7.81], [2.65, 2.95, 7.71], [1.06, 1.64, 8.28], [1.58, 4.52, 8.43], [0.07, 3.15, 9.17], [-2.63, 6.0, 9.16], [4.2, 5.25, 9.53], [-1.81, 7.92, 9.65], [-3.24, 6.11, 10.91], [0.85, 3.35, 11.05], [-2.51, 8.04, 11.35], [-0.0, 10.73, 11.37], [3.51, 4.0, 12.09], [-0.98, 6.88, 12.17], [-2.52, 5.58, 12.9], [-0.0, 8.29, 12.9], [1.68, 2.08, 13.19], [0.7, 4.78, 13.31], [-0.7, 8.43, 14.63], [-1.68, 5.69, 14.75], [0.0, 4.92, 15.04], [-2.52, 7.63, 15.04], [-4.06, 6.33, 15.77], [1.54, 3.77, 15.86], [0.0, 2.47, 16.59], [2.52, 5.18, 16.59], [-0.84, 9.86, 16.88], [-1.83, 7.11, 17.0], [1.83, 5.33, 18.32], [0.84, 2.58, 18.44], [-2.52, 7.26, 18.73], [-0.0, 9.97, 18.73], [-1.53, 8.66, 19.47], [-0.98, 6.1, 19.57], [2.52, 4.8, 20.26], [-0.0, 7.5, 20.24], [-3.37, 6.75, 20.59], [0.71, 3.99, 20.72], [-0.7, 7.68, 21.98], [3.37, 4.91, 22.15], [-0.03, 4.12, 22.41], [-2.52, 6.87, 22.42], [-4.09, 5.53, 23.25], [1.51, 2.95, 23.31], [-0.05, 1.7, 23.95], [2.53, 4.41, 23.86], [-0.9, 8.98, 24.26], [-1.73, 6.28, 24.29], [-0.71, 3.89, 7.28], [3.44, 6.54, 7.41], [-0.19, 5.52, 7.81], [-2.39, 2.95, 7.71], [1.06, 7.09, 8.28], [-3.46, 4.52, 8.43], [0.07, 8.6, 9.17], [2.42, 6.0, 9.16], [-0.84, 5.25, 9.53], [-1.81, 2.48, 9.65], [1.81, 6.11, 10.91], [0.85, 8.79, 11.05], [2.54, 8.04, 11.35], [-0.0, 5.29, 11.37], [-1.53, 4.0, 12.09], [-0.98, 1.43, 12.17], [2.52, 5.58, 12.9], [-0.0, 2.84, 12.9], [1.68, 7.52, 13.19], [-4.35, 4.78, 13.31], [-0.7, 2.99, 14.63], [3.36, 5.69, 14.75], [0.0, 10.37, 15.04], [2.52, 7.63, 15.04], [0.98, 6.33, 15.77], [1.54, 9.21, 15.86], [0.0, 7.91, 16.59], [-2.52, 5.18, 16.59], [-0.84, 4.41, 16.88], [3.22, 7.11, 17.0], [-3.22, 5.33, 18.32], [0.84, 8.02, 18.44], [2.52, 7.26, 18.73], [-0.0, 4.52, 18.73], [-1.53, 3.21, 19.48], [4.06, 6.1, 19.58], [-2.52, 4.81, 20.24], [0.01, 2.06, 20.27], [1.67, 6.75, 20.58], [0.72, 9.46, 20.71], [-0.71, 2.21, 22.03], [-1.68, 4.88, 22.11], [0.06, 9.55, 22.41], [2.51, 6.89, 22.39], [1.01, 5.55, 23.2], [1.54, 8.43, 23.31], [-0.01, 7.16, 23.84], [-2.46, 4.52, 24.0], [-0.83, 3.58, 24.28], [3.36, 6.11, 24.6], [-3.71, 6.54, 37.52], [0.32, 3.27, 36.0], [-3.71, 6.54, 34.35], [0.33, 3.27, 32.76], [-3.71, 6.54, 31.13], [0.42, 3.31, 29.53], [0.76, 1.46, 27.28], [-0.07, 3.83, 26.08], [-0.69, 5.45, 37.52], [-1.69, 7.63, 36.0], [-0.69, 5.45, 34.35], [-1.69, 7.63, 32.76], [-0.68, 5.45, 31.13], [-1.78, 7.61, 29.44], [-0.69, 5.48, 28.07], [-1.93, 7.17, 26.02], [0.32, 8.72, 37.52], [4.36, 5.45, 36.0], [0.32, 8.72, 34.35], [4.36, 5.45, 32.76], [0.33, 8.72, 31.13], [4.36, 5.32, 29.19], [0.22, 8.14, 27.56], [-0.48, 10.25, 25.77], [-1.69, 2.18, 37.52], [-2.7, 4.36, 36.0], [-1.69, 2.18, 34.35], [-2.7, 4.36, 32.76], [-1.69, 2.18, 31.13], [-2.75, 4.4, 29.73], [-1.69, 2.47, 28.15], [-2.98, 4.49, 26.93], [2.34, 4.36, 37.52], [1.33, 6.54, 36.0], [2.34, 4.36, 34.35], [1.33, 6.54, 32.76], [2.34, 4.36, 31.13], [1.41, 6.48, 29.5], [2.31, 4.02, 27.4], [2.21, 6.57, 26.19]], "relaxed_positions_A": [[-0.71, 9.34, 7.28], [-1.61, 6.54, 7.41], [4.86, 5.52, 7.81], [2.65, 2.95, 7.71], [1.06, 1.64, 8.28], [1.58, 4.52, 8.43], [0.07, 3.15, 9.17], [-2.63, 6.0, 9.16], [4.2, 5.25, 9.53], [-1.81, 7.92, 9.65], [-3.24, 6.11, 10.91], [0.85, 3.35, 11.05], [-2.51, 8.04, 11.35], [-0.0, 10.73, 11.37], [3.51, 4.0, 12.09], [-0.98, 6.88, 12.17], [-2.52, 5.58, 12.9], [0.0, 8.29, 12.9], [1.68, 2.08, 13.19], [0.7, 4.78, 13.31], [-0.7, 8.43, 14.63], [-1.68, 5.69, 14.75], [0.0, 4.92, 15.04], [-2.52, 7.63, 15.04], [-4.06, 6.33, 15.77], [1.54, 3.77, 15.86], [0.0, 2.47, 16.59], [2.52, 5.18, 16.59], [-0.84, 9.86, 16.88], [-1.83, 7.11, 17.0], [1.83, 5.33, 18.32], [0.84, 2.58, 18.44], [-2.52, 7.26, 18.73], [0.0, 9.97, 18.73], [-1.54, 8.67, 19.45], [-0.98, 6.11, 19.55], [2.52, 4.8, 20.28], [-0.0, 7.51, 20.26], [-3.37, 6.75, 20.58], [0.7, 3.98, 20.71], [-0.7, 7.68, 21.98], [3.38, 4.94, 22.14], [-0.04, 4.14, 22.45], [-2.52, 6.86, 22.43], [-4.07, 5.55, 23.24], [1.53, 2.96, 23.31], [-0.07, 1.68, 23.93], [2.56, 4.42, 23.84], [-0.88, 9.02, 24.28], [-1.74, 6.31, 24.31], [-0.71, 3.89, 7.28], [3.44, 6.54, 7.41], [-0.19, 5.52, 7.81], [-2.39, 2.95, 7.71], [1.06, 7.09, 8.28], [-3.46, 4.52, 8.43], [0.07, 8.6, 9.17], [2.42, 6.0, 9.16], [-0.84, 5.25, 9.53], [-1.81, 2.48, 9.65], [1.81, 6.11, 10.91], [0.85, 8.79, 11.05], [2.54, 8.04, 11.35], [-0.0, 5.29, 11.37], [-1.53, 4.0, 12.09], [-0.98, 1.43, 12.17], [2.52, 5.58, 12.9], [0.0, 2.84, 12.9], [1.68, 7.52, 13.19], [-4.35, 4.78, 13.31], [-0.7, 2.99, 14.63], [3.36, 5.69, 14.75], [0.0, 10.37, 15.04], [2.52, 7.63, 15.04], [0.98, 6.33, 15.77], [1.54, 9.21, 15.86], [0.0, 7.91, 16.59], [-2.52, 5.18, 16.59], [-0.84, 4.41, 16.88], [3.22, 7.11, 17.0], [-3.22, 5.33, 18.32], [0.84, 8.02, 18.44], [2.52, 7.26, 18.73], [0.0, 4.52, 18.73], [-1.54, 3.22, 19.46], [4.06, 6.11, 19.56], [-2.52, 4.81, 20.26], [0.01, 2.08, 20.29], [1.67, 6.75, 20.57], [0.71, 9.46, 20.69], [-0.72, 2.2, 22.02], [-1.67, 4.91, 22.1], [0.08, 9.57, 22.43], [2.49, 6.91, 22.4], [1.0, 5.56, 23.2], [1.54, 8.46, 23.29], [-0.02, 7.18, 23.86], [-2.46, 4.55, 24.05], [-0.82, 3.57, 24.28], [3.33, 6.12, 24.63], [-3.75, 6.45, 37.57], [0.29, 3.18, 36.05], [-3.75, 6.45, 34.4], [0.29, 3.18, 32.8], [-3.75, 6.45, 31.18], [0.37, 3.26, 29.58], [0.83, 1.36, 27.48], [-0.04, 3.76, 26.11], [-0.72, 5.36, 37.57], [-1.73, 7.54, 36.05], [-0.72, 5.36, 34.4], [-1.73, 7.54, 32.8], [-0.72, 5.36, 31.18], [-1.84, 7.53, 29.48], [-0.7, 5.44, 28.08], [-1.95, 7.16, 26.08], [0.28, 8.63, 37.57], [4.32, 5.36, 36.05], [0.28, 8.63, 34.4], [4.32, 5.36, 32.8], [0.29, 8.63, 31.18], [4.32, 5.22, 29.26], [0.17, 8.17, 27.69], [-0.55, 10.27, 25.89], [-1.73, 2.09, 37.57], [-2.74, 4.27, 36.05], [-1.73, 2.1, 34.4], [-2.74, 4.27, 32.8], [-1.73, 2.1, 31.18], [-2.79, 4.32, 29.72], [-1.69, 2.32, 28.19], [-2.96, 4.4, 26.92], [2.3, 4.27, 37.57], [1.29, 6.45, 36.05], [2.3, 4.28, 34.4], [1.3, 6.45, 32.8], [2.3, 4.27, 31.18], [1.38, 6.39, 29.54], [2.3, 4.03, 27.53], [2.09, 6.51, 26.21]], "largest_force_eV_per_A": 0.079}, "notes_on_the_results": {"known_limit": "Against measurements of liquid metals on crystals with a gap, this method's works of separation did worse than predicting no change. They are those of ideal, clean faces, and can be many times the measured ones, above all on diamond, SiC and nitrides. Our DFT code often warns that a k-mesh, which is shifted off Γ, lacks the crystal's symmetry. For 107 bulk crystals with that warning, the HSE06 gaps were within 0.1 eV of VASP's. Its effect on the slabs is untested. "}, "run_times": ["structure search with the learned potential PET-MAD and D3 (140 atoms): 328 s on 16 vCPUs (AMD EPYC).", "r²SCAN+rVV10 potentials and edges of a bulk crystal in our DFT code (10 atoms): 5 s on 16 vCPUs (AMD EPYC).", "HSE06 band edges of a bulk crystal in our DFT code (10 atoms): 7 s on 16 vCPUs (AMD EPYC).", "r²SCAN+rVV10 relaxation of a slab in our DFT code, 5 runs (40 to 140 atoms): 24 to 253 s each on 16 vCPUs (AMD EPYC, Intel Xeon).", "r²SCAN+rVV10 single point of a slab in our DFT code, 5 runs (40 to 140 atoms): 29 to 265 s each on 16 vCPUs (AMD EPYC, Intel Xeon)."]}